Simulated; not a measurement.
{"formula": "RbRe2O4F7", "space_group": "P2/c", "property": "Bader charges", "method": {"name": "r²SCAN+rVV10, with Bader's analysis of the density", "program": "our DFT code", "known_error": "In our tests on over 100 crystals, our DFT code's and VASP's mean charges of an element differed by 0.01 e in the median, and by about 0.3 e at most, in perchlorates, where our DFT code's match a calculation with all the electrons."}, "notes": ["Sites are numbered by element in the order of the structure's list, and are given only where an element's atoms differ by 0.05 e or more.", "A Bader charge is not an oxidation state: in a salt it's usually smaller, and in an alloy it also counts how the atoms share the space.", "Our own script averages the atoms' charges, and gives any maximum of the density on a bond between two like atoms of a non-metal or metalloid to those atoms.", "The values leave out spin–orbit coupling.", "The remaining notes are on the crystal's structure and ground state.", "The gap of a halide in r²SCAN+rVV10 is typically 25 to 35% too narrow, by our tests."], "structure": {"cell": {"a": 5.616, "b": 5.056, "c": 14.69, "beta": 106.37}, "sites": [["Rb", "2e", 0, 0.1703, 0.25], ["Re", "4g", 0.3709, 0.2531, 0.6057], ["O", "4g", 0.2454, 0.3834, 0.4979], ["O", "4g", 0.3695, 0.1022, 0.9055], ["F", "2f", 0.5, 0.8967, 0.25], ["F", "4g", 0.1229, 0.3637, 0.6655], ["F", "4g", 0.1848, 0.0574, 0.0895], ["F", "4g", 0.4657, 0.4446, 0.3369]], "relaxed_in": "r²SCAN+rVV10", "starting_structure": "a guess, made by putting other elements into another crystal's structure, and relaxing or resizing it with learned potentials"}, "values": {"mean_charges_e": {"Rb": 0.94, "Re": 3.22, "O": -0.72, "F": -0.64}, "charges_of_unlike_sites_e": {"O1": -0.7, "O2": -0.75, "F1": -0.75, "F2": -0.66, "F3": -0.6, "F4": -0.6}, "mean_basin_volumes_Å3": {"Rb": 23.8, "Re": 8.9, "O": 15.5, "F": 13.8}}, "ground_state": {"method": "r²SCAN+rVV10", "program": "our DFT code", "energy_above_hull_meV_per_atom": 0, "magnetic_order": "none"}, "run_times": {"this_property": ["Our DFT code, r²SCAN+rVV10 single point with Bader charges (28 atoms, 100 k-points): 40 s on 16 vCPUs (Intel Xeon)."]}}